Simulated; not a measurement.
{"formula": "Y2CuAuAl6", "space_group": "P4mm", "property": "Bader charges", "method": {"name": "r²SCAN, with Bader's analysis of the density", "program": "our DFT code", "known_error": "In our tests on over 100 crystals, our DFT code's and VASP's mean charges of an element differed by 0.01 e in the median, and by about 0.3 e at most, in perchlorates, where our DFT code's match a calculation with all the electrons."}, "notes": ["Sites are numbered by element in the order of the structure's list, and are given only where an element's atoms differ by 0.05 e or more.", "A Bader charge is not an oxidation state: in a salt it's usually smaller, and in an alloy it also counts how the atoms share the space.", "Our own script averages the atoms' charges, and gives any maximum of the density on a bond between two like atoms of a non-metal or metalloid to those atoms.", "Electrons between the atoms, as in an electride, count as an atom's unless the density has a maximum there.", "The values leave out spin–orbit coupling."], "values": {"mean_charges_e": {"Y": 1.64, "Cu": -2.6, "Au": -3.27, "Al": 0.43}, "charges_of_unlike_sites_e": {"Al1": -0.36, "Al2": -0.3, "Al3": 0.71, "Al4": 0.91}, "mean_basin_volumes_Å3": {"Y": 16.6, "Cu": 27.0, "Au": 35.7, "Al": 15.3}}, "structure": {"cell": {"a": 4.148, "c": 10.906}, "sites": [["Y", "1a", 0, 0, 0], ["Y", "1b", 0.5, 0.5, 0.4854], ["Cu", "1a", 0, 0, 0.3635], ["Au", "1b", 0.5, 0.5, 0.8676], ["Al", "1a", 0, 0, 0.578], ["Al", "1b", 0.5, 0.5, 0.092], ["Al", "2c", 0.5, 0, 0.2456], ["Al", "2c", 0.5, 0, 0.732]], "relaxed_in": "r²SCAN", "starting_structure": "a guess, made by putting other elements into another crystal's structure, and relaxing or resizing it with learned potentials"}, "ground_state": {"method": "r²SCAN", "program": "our DFT code", "energy_above_hull_meV_per_atom": 1, "magnetic_order": "none"}, "run_times": {"this_property": ["Our DFT code, r²SCAN single point with Bader charges (10 atoms, 432 k-points): 31 s on 4 vCPUs (AMD EPYC)."]}}